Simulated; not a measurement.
{"formula": "Hf2In", "space_group": "P6_3/mmc", "property": "orbital make-up of the electronic states", "method": {"name": "r²SCAN, with Löwdin's projections of the states", "program": "our DFT code", "known_error": "In our tests on 61 crystals, our DFT code and VASP agreed within 0.05 eV on a centre and 1 point on a share nine times in ten, but another choice of orbitals often changes a share by 10 to 60% of itself, and typically moves a centre by 0.1 eV, or by 0.3 for an early metal's d and 0.7 for a metal's p."}, "notes": ["Our DFT code projects the states on free atoms' orbitals, made orthogonal by Löwdin's method, and our own script averages over energy, so counts and shares are approximate.", "A shell's centre is the mean energy of the middle 80% of its filled states, over all its element's atoms, and its marks are the means around their 10% and 90% points. Its count includes its share of the bonds, so a formally empty shell has one too.", "Energies are from the Fermi level, and states are counted down to −17 eV. A shell may have gaps between its marks, so its centre is a mean and needn't be a level. Weight in a distant band can pull a mark far out, and the centre too.", "Densities of states are of both spins, and are converged to about 5%, except beside narrow peaks and in dips. Those at the Fermi level are averaged over about 0.1 eV, so beside a steep edge they take in its tail.", "The rest of the states lies in shells that aren't named, such as most elements' outer s, or in no orbital, as between the atoms. Most metals' empty p shells aren't projected on, so their neighbours' counts and shares take in part of that weight.", "These states are calculated without spin–orbit coupling, which would split Hf 5d and In 5p."], "values": {"filled_shells": {"Hf 5d": {"electrons_per_atom": 3.1, "centre_eV": -1.56, "lower_mark_eV": -4.7, "upper_mark_eV": -0.2}, "In 5s": {"electrons_per_atom": 1.1, "centre_eV": -6.3, "lower_mark_eV": -7.8, "upper_mark_eV": -3.5}, "In 5p": {"electrons_per_atom": 2.5, "centre_eV": -2.51, "lower_mark_eV": -5.2, "upper_mark_eV": -0.9}}, "states_at_the_fermi_level_per_eV_per_atom": 1.02, "mean_states_per_eV_per_atom_in_ranges_from_the_fermi_level": {"−1.5 to 0 eV": 0.92, "−0.3 to 0 eV": 1.0, "0 to 0.3 eV": 0.87, "0 to 1.5 eV": 0.63}, "shares_at_the_fermi_level_percent": {"Hf 5d": 86, "In 5p": 7, "In 5s": 1, "the rest": 6}, "states_at_the_fermi_level_per_eV_per_atom_of_its_element": {"Hf 5d": 1.31, "In 5s": 0.029, "In 5p": 0.23}}, "structure": {"cell": {"a": 4.99, "c": 5.999}, "sites": [["Hf", "2a", 0, 0, 0], ["Hf", "2c", "1/3", "2/3", 0.25], ["In", "2d", "1/3", "2/3", 0.75]], "relaxed_in": "r²SCAN", "starting_structure": "a guess, made by putting other elements into a known structure and scaling its cell"}, "ground_state": {"method": "r²SCAN", "program": "our DFT code", "energy_above_hull_meV_per_atom": 45, "magnetic_order": "none"}, "notes_on_the_results": {"notes": ["Within 1.5 eV of the Fermi level the density of states, per eV and atom and averaged over about 0.1 eV, is highest (1.45) at the lower end of that range. Within 1.5 eV of the Fermi level it is lowest (0.14) at +0.55 eV.", "The remaining notes are on the crystal's structure and ground state.", "The crystal lies 45 meV per atom above another structure of this formula, one built by analogy with a form of Hf₂Tl, in space group I4/mmm."]}, "run_times": {"this_property": ["Our DFT code, r²SCAN single point with density of states (6 atoms, 384 k-points, 2,475-point k-mesh for the density of states): 60 s on 4 vCPUs (Intel Xeon)."]}}